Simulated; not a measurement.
{"formula": "GeAsS", "space_group": "Pnna", "property": "infrared spectrum", "method": {"name": "r²SCAN+rVV10, from the harmonic vibrations at Γ and the Born charges, with the response to a field in r²SCAN", "program": "dft", "known_error": "In our tests of r²SCAN on 200 measured infrared and Raman lines of 41 crystals, half of the frequencies were within 1.6% and nine in ten within 7%, soft ones worst, but no intensity was compared with a measurement."}, "notes": ["By symmetry, the optical modes are 8Ag + 9B1g + 10B2g + 9B3g, seen in Raman spectra alone; 8B1u + 9B2u + 8B3u, seen in infrared spectra alone; and 8Au, seen in neither.", "Only a few kinds of bond are examined in naming a mode's motion, so it may also stretch others.", "The lines are at their harmonic, transverse frequencies. Stability away from Γ wasn't calculated. Intensities are areas, averaged over directions and for a mole of the formula as it's written. A relative one has the largest as 100, and is null where symmetry forbids the line. Brackets give the direction of the field that is absorbed. Only the main shares of the kinetic energy are given.", "The remaining notes are on the crystal's structure and ground state.", "The gap in r²SCAN+rVV10 is typically 20 to 30% too narrow, by our tests."], "caution": "Some of these results are doubtful; see the notes after them.", "values": {"infrared_active_lines": 25, "strongest_line_cm-1": 346, "its_intensity_km_per_mol": 101, "total_intensity_km_per_mol": 527, "highest_polar_longitudinal_frequency_cm-1": 415, "lines": [{"frequency_cm-1": 30, "symmetry": "B2g", "relative_intensity": null, "raman_active": true, "kinetic_energy": "Ge 45%, As 30%, S 24%"}, {"frequency_cm-1": 35, "symmetry": "B3g", "relative_intensity": null, "raman_active": true, "kinetic_energy": "Ge 42%, As 42%, S 16%"}, {"frequency_cm-1": 47, "symmetry": "B2u (∥ b)", "relative_intensity": 3, "raman_active": false, "kinetic_energy": "As 39%, S 31%, Ge 30%"}, {"frequency_cm-1": 47, "symmetry": "B1g", "relative_intensity": null, "raman_active": true, "kinetic_energy": "Ge 42%, As 40%, S 18%"}, {"frequency_cm-1": 50, "symmetry": "B2g", "relative_intensity": null, "raman_active": true, "kinetic_energy": "As 50%, Ge 25%, S 24%"}, {"frequency_cm-1": 63, "symmetry": "Ag", "relative_intensity": null, "raman_active": true, "kinetic_energy": "As 43%, Ge 41%, S 15%"}, {"frequency_cm-1": 63, "symmetry": "Au", "relative_intensity": null, "raman_active": false, "kinetic_energy": "As 44%, Ge 40%, S 15%"}, {"frequency_cm-1": 79, "symmetry": "B2u (∥ b)", "relative_intensity": 2, "raman_active": false, "kinetic_energy": "Ge 39%, As 38%, S 23%"}, {"frequency_cm-1": 89, "symmetry": "B2g", "relative_intensity": null, "raman_active": true, "kinetic_energy": "As 42%, Ge 41%, S 16%"}, {"frequency_cm-1": 98, "symmetry": "B1g", "relative_intensity": null, "raman_active": true, "kinetic_energy": "S 75%"}, {"frequency_cm-1": 99, "symmetry": "B1u (∥ c)", "relative_intensity": 0, "raman_active": false, "kinetic_energy": "S 64%, Ge 26%"}, {"frequency_cm-1": 101, "symmetry": "B1u (∥ c)", "relative_intensity": 0, "raman_active": false, "kinetic_energy": "Ge 45%, S 31%, As 24%"}, {"frequency_cm-1": 103, "symmetry": "B1g", "relative_intensity": null, "raman_active": true, "kinetic_energy": "Ge 54%, S 26%, As 20%"}, {"frequency_cm-1": 108, "symmetry": "B3g", "relative_intensity": null, "raman_active": true, "kinetic_energy": "As 81%"}, {"frequency_cm-1": 108, "symmetry": "B3u (∥ a)", "relative_intensity": 0, "raman_active": false, "kinetic_energy": "As 81%, Ge 16%"}, {"frequency_cm-1": 109, "symmetry": "B2u (∥ b)", "relative_intensity": 16, "raman_active": false, "kinetic_energy": "S 60%, As 26%"}, {"frequency_cm-1": 111, "symmetry": "Ag", "relative_intensity": null, "raman_active": true, "kinetic_energy": "Ge 43%, S 37%, As 20%"}, {"frequency_cm-1": 112, "symmetry": "B2g", "relative_intensity": null, "raman_active": true, "kinetic_energy": "S 64%, As 21%"}, {"frequency_cm-1": 113, "symmetry": "Au", "relative_intensity": null, "raman_active": false, "kinetic_energy": "Ge 47%, S 29%, As 23%"}, {"frequency_cm-1": 113, "symmetry": "B3g", "relative_intensity": null, "raman_active": true, "kinetic_energy": "Ge 53%, As 28%, S 19%"}, {"frequency_cm-1": 116, "symmetry": "B3u (∥ a)", "relative_intensity": 1, "raman_active": false, "kinetic_energy": "Ge 48%, S 27%, As 25%"}, {"frequency_cm-1": 143, "symmetry": "B3u (∥ a)", "relative_intensity": 43, "raman_active": false, "kinetic_energy": "S 66%, As 21%"}, {"frequency_cm-1": 147, "symmetry": "B3g", "relative_intensity": null, "raman_active": true, "kinetic_energy": "S 74%, As 16%"}, {"frequency_cm-1": 153, "symmetry": "B1u (∥ c)", "relative_intensity": 3, "raman_active": false, "kinetic_energy": "Ge 49%, S 27%, As 24%"}, {"frequency_cm-1": 156, "symmetry": "B2u (∥ b)", "relative_intensity": 9, "raman_active": false, "kinetic_energy": "As 58%, Ge 35%"}, {"frequency_cm-1": 157, "symmetry": "B2g", "relative_intensity": null, "raman_active": true, "kinetic_energy": "As 63%, Ge 33%"}, {"frequency_cm-1": 158, "symmetry": "Ag", "relative_intensity": null, "raman_active": true, "kinetic_energy": "S 69%, As 16%"}, {"frequency_cm-1": 159, "symmetry": "Au", "relative_intensity": null, "raman_active": false, "kinetic_energy": "S 76%"}, {"frequency_cm-1": 163, "symmetry": "B1g", "relative_intensity": null, "raman_active": true, "kinetic_energy": "Ge 50%, As 28%, S 22%"}, {"frequency_cm-1": 167, "symmetry": "B2g", "relative_intensity": null, "raman_active": true, "kinetic_energy": "Ge 57%, S 31%"}, {"frequency_cm-1": 172, "symmetry": "B2u (∥ b)", "relative_intensity": 2, "raman_active": false, "kinetic_energy": "Ge 55%, S 26%, As 19%"}, {"frequency_cm-1": 172, "symmetry": "B3u (∥ a)", "relative_intensity": 0, "raman_active": false, "kinetic_energy": "As 45%, Ge 34%, S 21%"}, {"frequency_cm-1": 176, "symmetry": "B3g", "relative_intensity": null, "raman_active": true, "kinetic_energy": "As 45%, Ge 34%, S 21%"}, {"frequency_cm-1": 217, "symmetry": "Au", "relative_intensity": null, "raman_active": false, "kinetic_energy": "As 58%, Ge 29%"}, {"frequency_cm-1": 219, "symmetry": "B3g", "relative_intensity": null, "raman_active": true, "kinetic_energy": "Ge 42%, As 40%, S 19%"}, {"frequency_cm-1": 219, "symmetry": "B1g", "relative_intensity": null, "raman_active": true, "kinetic_energy": "As 68%, S 17%, Ge 16%"}, {"frequency_cm-1": 219, "symmetry": "Ag", "relative_intensity": null, "raman_active": true, "kinetic_energy": "As 61%, Ge 27%"}, {"frequency_cm-1": 220, "symmetry": "B1u (∥ c)", "relative_intensity": 4, "raman_active": false, "kinetic_energy": "As 66%, S 17%, Ge 17%"}, {"frequency_cm-1": 221, "symmetry": "B3u (∥ a)", "relative_intensity": 2, "raman_active": false, "kinetic_energy": "Ge 42%, As 40%, S 18%"}, {"frequency_cm-1": 236, "symmetry": "Au", "relative_intensity": null, "raman_active": false, "kinetic_energy": "As 93%"}, {"frequency_cm-1": 236, "symmetry": "Ag", "relative_intensity": null, "raman_active": true, "kinetic_energy": "As 94%"}, {"frequency_cm-1": 238, "symmetry": "B1g", "relative_intensity": null, "raman_active": true, "kinetic_energy": "As 89%"}, {"frequency_cm-1": 238, "symmetry": "B2u (∥ b)", "relative_intensity": 8, "raman_active": false, "kinetic_energy": "Ge 55%, As 44%"}, {"frequency_cm-1": 238, "symmetry": "B1u (∥ c)", "relative_intensity": 0, "raman_active": false, "kinetic_energy": "As 90%"}, {"frequency_cm-1": 238, "symmetry": "B2g", "relative_intensity": null, "raman_active": true, "kinetic_energy": "Ge 55%, As 44%"}, {"frequency_cm-1": 240, "symmetry": "B3u (∥ a)", "relative_intensity": 57, "raman_active": false, "kinetic_energy": "Ge 53%, As 46%"}, {"frequency_cm-1": 243, "symmetry": "B3g", "relative_intensity": null, "raman_active": true, "kinetic_energy": "Ge 52%, As 47%"}, {"frequency_cm-1": 250, "symmetry": "Ag", "relative_intensity": null, "raman_active": true, "kinetic_energy": "As 66%, Ge 24%"}, {"frequency_cm-1": 251, "symmetry": "Au", "relative_intensity": null, "raman_active": false, "kinetic_energy": "As 67%, Ge 23%"}, {"frequency_cm-1": 272, "symmetry": "B2u (∥ b)", "relative_intensity": 37, "raman_active": false, "kinetic_energy": "Ge 65%, As 34%"}, {"frequency_cm-1": 272, "symmetry": "B2g", "relative_intensity": null, "raman_active": true, "kinetic_energy": "Ge 63%, As 36%"}, {"frequency_cm-1": 284, "symmetry": "B1g", "relative_intensity": null, "raman_active": true, "kinetic_energy": "Ge 55%, As 42%"}, {"frequency_cm-1": 284, "symmetry": "B1u (∥ c)", "relative_intensity": 0, "raman_active": false, "kinetic_energy": "Ge 55%, As 42%"}, {"frequency_cm-1": 346, "symmetry": "B3u (∥ a)", "relative_intensity": 100, "raman_active": false, "kinetic_energy": "S 78%, Ge 22%", "motion": "stretches Ge–S"}, {"frequency_cm-1": 347, "symmetry": "B2u (∥ b)", "relative_intensity": 95, "raman_active": false, "kinetic_energy": "S 67%, Ge 32%", "motion": "stretches Ge–S"}, {"frequency_cm-1": 349, "symmetry": "B3g", "relative_intensity": null, "raman_active": true, "kinetic_energy": "S 77%, Ge 22%", "motion": "stretches Ge–S"}, {"frequency_cm-1": 349, "symmetry": "B2g", "relative_intensity": null, "raman_active": true, "kinetic_energy": "S 68%, Ge 31%", "motion": "stretches Ge–S"}, {"frequency_cm-1": 366, "symmetry": "Ag", "relative_intensity": null, "raman_active": true, "kinetic_energy": "S 80%, Ge 19%", "motion": "stretches Ge–S"}, {"frequency_cm-1": 367, "symmetry": "Au", "relative_intensity": null, "raman_active": false, "kinetic_energy": "S 82%, Ge 17%", "motion": "stretches Ge–S"}, {"frequency_cm-1": 371, "symmetry": "B1u (∥ c)", "relative_intensity": 0, "raman_active": false, "kinetic_energy": "S 75%, Ge 25%", "motion": "stretches Ge–S"}, {"frequency_cm-1": 373, "symmetry": "B1g", "relative_intensity": null, "raman_active": true, "kinetic_energy": "S 74%, Ge 25%", "motion": "stretches Ge–S"}, {"frequency_cm-1": 379, "symmetry": "Au", "relative_intensity": null, "raman_active": false, "kinetic_energy": "S 72%, Ge 28%", "motion": "stretches Ge–S"}, {"frequency_cm-1": 382, "symmetry": "Ag", "relative_intensity": null, "raman_active": true, "kinetic_energy": "S 73%, Ge 27%", "motion": "stretches Ge–S"}, {"frequency_cm-1": 386, "symmetry": "B3g", "relative_intensity": null, "raman_active": true, "kinetic_energy": "S 68%, Ge 32%", "motion": "stretches Ge–S"}, {"frequency_cm-1": 388, "symmetry": "B3u (∥ a)", "relative_intensity": 22, "raman_active": false, "kinetic_energy": "S 68%, Ge 32%", "motion": "stretches Ge–S"}, {"frequency_cm-1": 389, "symmetry": "B2g", "relative_intensity": null, "raman_active": true, "kinetic_energy": "S 66%, Ge 33%", "motion": "stretches Ge–S"}, {"frequency_cm-1": 391, "symmetry": "B2u (∥ b)", "relative_intensity": 68, "raman_active": false, "kinetic_energy": "S 65%, Ge 35%", "motion": "stretches Ge–S"}, {"frequency_cm-1": 409, "symmetry": "B1u (∥ c)", "relative_intensity": 48, "raman_active": false, "kinetic_energy": "S 59%, Ge 39%", "motion": "stretches Ge–S"}, {"frequency_cm-1": 416, "symmetry": "B1g", "relative_intensity": null, "raman_active": true, "kinetic_energy": "S 61%, Ge 38%", "motion": "stretches Ge–S"}]}, "structure": {"cell": {"a": 4.981, "b": 10.004, "c": 11.635}, "sites": [["Ge", "4c", 0.25, 0, 0.2373], ["Ge", "4d", 0.6909, 0.25, 0.25], ["As", "8e", 0.0814, 0.5897, 0.8751], ["S", "8e", 0.0743, 0.651, 0.3811]], "relaxed_in": "r²SCAN+rVV10", "starting_structure": "a guess, made by putting other elements into another crystal's structure, and relaxing or resizing it with learned potentials"}, "ground_state": {"method": "r²SCAN+rVV10", "program": "dft", "energy_above_hull_meV_per_atom": 0, "magnetic_order": "none"}, "notes_on_the_results": {"notes": ["The second strongest line, at 347 cm⁻¹, is 95% as strong as the strongest, so a small error could make them change places.", "The Born charges, as means over directions and each element's atoms, are 2.04 for Ge, −0.31 for As and −1.73 for S. A line's dipole needn't follow from the mean Born charges, since their principal values run from 0.80 to 3.16 for Ge, from −0.99 to 0.25 for As and from −2.53 to −0.90 for S."]}, "run_times": {"this_property": ["r²SCAN+rVV10 finite-difference Γ-point phonons with their ground state (24 atoms, 36 k-points): 3.5 min on 16 vCPUs (AMD EPYC).", "r²SCAN DFPT permittivity and Born charges with their ground state (24 atoms, 36 k-points, further k-points of its own for the field's response): 81 s on 16 vCPUs (AMD EPYC).", "Together these used 77 vCPU-minutes."]}}